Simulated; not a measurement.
{"formula": "FrCs8", "space_group": "I4/mmm", "property": "orbital make-up of the electronic states", "method": {"name": "r²SCAN, with Löwdin's projections of the states", "program": "our DFT code", "known_error": "In our tests on 61 crystals, our DFT code and VASP agreed within 0.05 eV on a centre and 1 point on a share nine times in ten, but another choice of orbitals often changes a share by 10 to 60% of itself, and typically moves a centre by 0.1 eV, or by 0.3 for an early metal's d and 0.7 for a metal's p."}, "notes": ["Our DFT code projects the states on free atoms' orbitals, made orthogonal by Löwdin's method, and our own script averages over energy, so counts and shares are approximate.", "A shell's centre is the mean energy of the middle 80% of its filled states, over all its element's atoms, and its marks are the means around their 10% and 90% points. Its count includes its share of the bonds, so a formally empty shell has one too.", "Energies are from the Fermi level, and states are counted down to −17 eV. A shell may have gaps between its marks, so its centre is a mean and needn't be a level. Weight in a distant band can pull a mark far out, and the centre too.", "Densities of states are of both spins, and are converged to about 5%, except beside narrow peaks and in dips. Those at the Fermi level are averaged over about 0.1 eV, so beside a steep edge they take in its tail.", "These states are calculated without spin–orbit coupling, which would split Cs 5p.", "The remaining notes are on the crystal's structure and ground state.", "Nearly all the compounds of Fr from which the hull is built are copies of like elements' compounds, so a missing competing phase is likelier than usual."], "caution": "The crystal's structure or ground state is in some doubt; see the notes after the results.", "values": {"filled_shells": {"Cs 5p": {"electrons_per_atom": 6.0, "centre_eV": -11.28, "lower_mark_eV": -11.3, "upper_mark_eV": -11.2}}, "states_at_the_fermi_level_per_eV_per_atom": 1.29, "mean_states_per_eV_per_atom_in_ranges_from_the_fermi_level": {"−1.5 to 0 eV": 0.64, "−0.3 to 0 eV": 1.02, "0 to 0.3 eV": 1.33, "0 to 1.5 eV": 1.89}}, "structure": {"cell": {"a": 18.732, "c": 6.306}, "sites": [["Fr", "2a", 0, 0, 0], ["Cs", "8h", 0.3337, 0.3337, 0], ["Cs", "8i", 0.3335, 0, 0]], "relaxed_in": "r²SCAN", "starting_structure": "a guess, made by putting other elements into another crystal's structure, with its cell estimated from like compounds, by learned potentials and a fit to DFT's volumes"}, "ground_state": {"method": "r²SCAN", "program": "our DFT code", "energy_above_hull_meV_per_atom": 0, "magnetic_order": "none", "kind_of_order_is_decided_in_this_method": false}, "notes_on_the_results": {"notes": ["Within 1.5 eV of the Fermi level the density of states, per eV and atom and averaged over about 0.1 eV, is highest (3.06) at +0.85 eV. Within 1.5 eV of the Fermi level it is lowest (0.24) at the lower end of that range.", "The remaining notes are on the crystal's structure and ground state.", "The crystal's relaxation moved far from the starting structure.", "A rougher run with a net moment of 1 μB held in the primitive cell lay 10.3 meV per atom lower, so a state with moments probably lies lower."]}, "run_times": {"this_property": ["Our DFT code, r²SCAN single point with density of states (9 atoms, 6×6×6 k-mesh, 11×11×11 k-mesh for the density of states): 2.2 min on 16 vCPUs (Intel Xeon)."]}}